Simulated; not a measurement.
{"series": "Adsorption of C2H6 on bixbyite In₂O₃(111)", "what_changes": "how the surface is ended", "about": "These values are gathered from the members' own records, and the series may have further members that aren't given here. A pair of members is compared in the methods that have both. The methods disagree on it if two put it in opposite orders, each by more than any stated margin, and it's otherwise too close to tell if one is within that margin. Signs are counted likewise. A percentage is null where the mean size is within the margin. Agreement between methods doesn't show that they're right.", "quantities": [{"quantity": "adsorption energy, in eV", "methods_and_checks": ["Plane-wave PAW DFT, with one adsorbate in a periodic slab's cell. A learned potential proposed the poses, r²SCAN+rVV10 relaxed the best, and the other functionals took its lowest structure, which they relaxed again on metals and left as it was elsewhere, so another form may be lower in them. Each value is for the lowest structure found in which the adsorbate stays whole, counted from the clean slab and the free adsorbate, and is negative for binding. A member that reacted in every start, or in effect in its lowest structure, is missing. Reactions weren't searched for and no barrier was calculated, so a member with no remark on a lower product may be only metastable too. Members can also differ in their cell, as each one's coverage shows, and unlike surfaces in their slab's thickness and in how fully they're ended."], "members": [{"member": "bare bixbyite In₂O₃(111)", "note": "0.6 per nm²; no bond to the surface", "r²SCAN+rVV10": -0.44, "rev-vdW-DF2": -0.3, "RPBE-D3": -0.3, "HSE06-D3": -0.43, "ωB97M-V": -0.44}, {"member": "fluorinated bixbyite In₂O₃(111), with 3.4 bridging F per nm²", "note": "0.6 per nm²; no bond to the surface; its class is unchecked against measurements", "r²SCAN+rVV10": -0.45, "rev-vdW-DF2": -0.32, "RPBE-D3": -0.32, "HSE06-D3": -0.45, "ωB97M-V": -0.45}, {"member": "hydroxylated bixbyite In₂O₃(111), with 3.4 bridging OH per nm²", "note": "0.6 per nm²; no bond to the surface; its class is unchecked against measurements", "r²SCAN+rVV10": -0.39, "rev-vdW-DF2": -0.28, "RPBE-D3": -0.31, "HSE06-D3": -0.41, "ωB97M-V": -0.4}], "agreement": {"margin": 0.05, "all methods": {"on_each_member's_sign": {"agree": 3, "disagree": 0}, "on_each_pair's_order": {"agree": 0, "disagree": 0, "too_close_to_tell": 3}}, "rev-vdW-DF2 against r²SCAN+rVV10": {"on_each_member's_sign": {"agree": 3, "disagree": 0}, "on_each_pair's_order": {"agree": 0, "disagree": 0, "too_close_to_tell": 3}, "mean_difference": 0.127, "mean_absolute_difference_as_percent_of_the_mean_size": 29.7, "mean_absolute_difference_in_changes_between_members_as_percent_of_their_mean_size": null}, "RPBE-D3 against r²SCAN+rVV10": {"on_each_member's_sign": {"agree": 3, "disagree": 0}, "on_each_pair's_order": {"agree": 0, "disagree": 0, "too_close_to_tell": 3}, "mean_difference": 0.117, "mean_absolute_difference_as_percent_of_the_mean_size": 27.3, "mean_absolute_difference_in_changes_between_members_as_percent_of_their_mean_size": null}, "HSE06-D3 against r²SCAN+rVV10": {"on_each_member's_sign": {"agree": 3, "disagree": 0}, "on_each_pair's_order": {"agree": 0, "disagree": 0, "too_close_to_tell": 3}, "mean_difference": -0.00333, "mean_absolute_difference_as_percent_of_the_mean_size": 2.3, "mean_absolute_difference_in_changes_between_members_as_percent_of_their_mean_size": null}, "ωB97M-V against r²SCAN+rVV10": {"on_each_member's_sign": {"agree": 3, "disagree": 0}, "on_each_pair's_order": {"agree": 0, "disagree": 0, "too_close_to_tell": 3}, "mean_difference": -0.00333, "mean_absolute_difference_as_percent_of_the_mean_size": 0.8, "mean_absolute_difference_in_changes_between_members_as_percent_of_their_mean_size": null}}}]}